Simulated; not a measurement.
{"material": "Fm-3m NiO(100) on I-42d AgAlS₂(101)", "family": "junctions of semiconductors and insulators", "design": {"substrate": "AgAlS2", "film": "NiO", "fit": 1}, "method": "One abrupt interface between two stoichiometric slabs in vacuum, at 0 K, with the film strained to the substrate. Indices are on the axes of each space group's standard setting. Each crystal was relaxed beforehand in r²SCAN+rVV10 in VASP. The learned potential PET-MAD ranked its faces and endings, and with D3 chose the arrangement, and but for magnetic metals and some other magnets set the film's thinning and inner displacements and each slab's far face, which DFT holds as they are. r²SCAN+rVV10 in our DFT code (PAW, 480 eV, dipole correction) relaxed up to 6 Å on each side of the interface, and the same atoms of each slab alone, for up to three pairs of endings. The values are those of the pair with the highest work of separation less the cost of its two cuts, which is the potential's less what the bare slabs gain in DFT. Band edges are those of the unstrained bulk crystals in HSE06, plus any spin–orbit shift from r²SCAN in VASP, lined up by the atoms' potentials in each slab's middle, and followed to the interface along any field there.", "check_against_measurements": {"summary": "The valence offsets were compared with published measurements on 103 pairs, whatever face was measured, and the conduction offsets on 40, many of them derived from measured gaps. They were 0.91 and 0.93 eV off (root mean square). Half of the valence offsets were within 0.38 eV, but 19 missed by over 1 eV, and the worst by 3.9 eV. Sorted afterwards, those with a face that is said to be made neutral by a partly filled plane, or with a warning of a field, did no better than predicting no change, and those with a gap of over 6 eV were about 1.2 eV off. The work and the dipole are unchecked. About a fifth of the library was added after this comparison: most of its magnets, ordered alloys and semimetals, every crystal of over 24 atoms, and those with Pr, Nd or a noble gas.", "properties": {"valence offset": {"bar": "missed, with a mean error in a change of 0.92 eV, against a bar of 0.35 and 1.76 for predicting no change", "least_change_taken_as_resolved": "0.95 eV"}, "conduction offset": {"bar": "missed, with a mean error in a change of 0.70 eV, against a bar of 0.35 and 1.42 for predicting no change", "least_change_taken_as_resolved": "0.95 eV"}}}, "known_limit": "Our DFT code often warns that a k-mesh, which is shifted off Γ, lacks the crystal's symmetry. For 107 bulk crystals with that warning, the HSE06 gaps were within 0.1 eV of VASP's. Its effect on the slabs is untested.", "warnings": ["HSE06 can miss a magnet's gap by over 1 eV. It makes those of iron(III)'s and chromium(III)'s oxides too wide, and those of manganese(II)'s compounds too narrow.", "Nothing tests how far the two crystals would react in time, or whether this interface could be grown. Other faces, endings or oxygen contents can give very different values."], "substrate": {"formula": "AgAlS2", "space_group": "I-42d", "lattice_lengths_A": [5.707, 5.707, 10.278], "face": "(101)", "cells_in_the_ending": 1, "outer_planes_before_relaxing": "S, Al at 0.4 Å, S at 1.0 Å, Al at 1.7 Å", "on_the_relaxed_bare_face": "each element's outermost atom lies at a depth of 0.0 Å for S, 1.0 Å for Al and 2.8 Å for Ag", "hse06_gap_eV": 3.19, "r2scan_rvv10_gap_without_spin_orbit_coupling_eV": 2.51, "spin_orbit_coupling_included": true, "bare_ionisation_energy_eV": 6.98, "bare_electron_affinity_eV": 3.79}, "film": {"formula": "NiO", "space_group": "Fm-3m", "lattice_lengths_A": [4.149, 4.149, 4.149], "face": "(100)", "cells_in_the_ending": 1, "outer_planes_before_relaxing": "Ni₂O₂, Ni₂O₂ at 2.1 Å", "on_the_relaxed_bare_face": "each element's outermost atom lies at a depth of 0.0 Å for O and 0.0 Å for Ni", "space_group_note": "The group is that without the spins. The cell was relaxed in a magnetic order of lower symmetry.", "note": "The lattice lengths are the unstrained crystal's, and the bare levels the strained film's.", "hse06_gap_eV": 4.63, "r2scan_rvv10_gap_without_spin_orbit_coupling_eV": 2.4, "spin_orbit_coupling_included": false, "bare_ionisation_energy_eV": 6.04, "bare_electron_affinity_eV": 1.41}, "fit": "2 cells of NiO(100) on 1 of AgAlS₂(101), with [011] along [010], in 33.5 Å² and 104 atoms; the film is strained by +0.3% and −2.8% in the plane and +0.9% along its normal", "values": {"valence_offset_eV": -0.84, "conduction_offset_eV": 0.6, "work_of_separation_J_per_m2": 1.26, "shortest_distance_across_A": 1.81, "interface_dipole_eV": -1.77, "alignment": "straddling (type I), with the lower conduction edge in AgAlS₂ and the higher valence edge in AgAlS₂"}, "standard_errors": {}, "definitions": {"valence_offset_eV": "The film's valence edge less the substrate's.", "conduction_offset_eV": "The film's conduction edge less the substrate's.", "work_of_separation_J_per_m2": "The energy to part the interface into two relaxed slabs, with the film still strained.", "shortest_distance_across_A": "The shortest distance between an atom of the substrate and one of the film.", "interface_dipole_eV": "How far joining raises the film's levels against the substrate's, from where a common vacuum level puts them."}, "search": ["the learned potential PET-MAD, with D3's dispersion, relaxed 32 placings of 2 pairs of endings, and has a work of separation of 0.97 J/m² for this one", "AgAlS₂ ends, before relaxing and in one cell of its face, in S, Al at 0.4 Å, S at 1.0 Å, Al at 1.7 Å", "NiO ends, before relaxing and in one cell of its face, in Ni₂O₂, Ni₂O₂ at 2.1 Å", "the potential has no spin, and was given Mg in place of Ni"], "other_endings": ["in the same DFT with AgAlS₂ ending in Ag, S at 0.6 Å, Ag at 1.2 Å, S at 2.1 Å, which ranks 0.59 J/m² behind: valence offset +0.12 eV, conduction offset +1.56 eV, dipole −0.47 eV and work of separation 0.68 J/m², with a bare ionisation energy of 6.64 eV for AgAlS₂ and O–Ag nearest across (its joined cell's furthest atom, of Ag, moved 0.55 Å)"], "bonding": "shortest distance across 1.81 Å (O–Al, the film's atom first); contacts within 1.17 times their covalent radii and 0.7 Å of both atoms' shortest: O–Al 3.0 per nm² at 1.81 Å, Ni–S 6.0 per nm² at 2.32–2.61 Å", "magnetism": ["bulk NiO is antiferromagnetic, with 1.6 µB on Ni, which came lowest from 3 collinear starts in VASP's r²SCAN before it was relaxed, by 170 meV for each magnetic atom; longer and non-collinear orders weren't tried, and the real crystal's may differ", "in our DFT code's spheres, which differ from VASP's, its magnetic atoms nearest the interface have 1.5 to 1.6 µB on Ni, against 1.6 µB on Ni at the bare face; inside the slab they have 1.6 µB on Ni", "NiO's cells are counted as magnetic ones, and its slab's moments needn't cancel", "with spins started as in the bulk, the joined cell has 0.0 µB, and its parts 0.0"], "moments_of_the_structures_atoms_bohr_magnetons": [-0.0, 0.0, 0.0, -0.0, -0.0, 0.0, -0.0, -0.0, 0.0, -0.0, 0.0, 0.0, -0.0, -0.0, 0.0, 0.0, -0.0, 0.0, -0.0, -0.0, 0.0, -0.0, -0.0, 0.0, 0.0, -0.0, 0.0, -0.0, -0.0, 0.03, 0.0, -0.05, 1.55, 0.06, -1.55, -0.06, 1.57, -0.03, -1.57, 0.03, 1.55, -0.0, -1.55, 0.0, 1.56, -0.0, -1.56, 0.0, 1.56, -0.0, -1.56, 0.0, 1.56, 0.0, -1.56, -0.0, 1.55, -0.01, -1.55, 0.01, 1.55, 0.03, -1.55, -0.04, 1.55, -0.1, -1.54, 0.06, 1.55, 0.06, -1.55, -0.06, 1.57, -0.03, -1.57, 0.03, 1.55, -0.0, -1.55, 0.0, 1.56, -0.0, -1.56, 0.0, 1.56, -0.0, -1.56, -0.0, 1.56, 0.0, -1.55, 0.0, 1.56, 0.03, -1.55, 0.01, 1.52, -0.0, -1.55, 0.01, 1.55, -0.05, -1.52, 0.01], "structure": {"cell_A": [[5.708, 0.0, 0.0], [2.854, 5.878, 0.0], [0.0, 0.0, 51.2]], "symbols": "Ag S Ag S Al S Al S Ag S Ag S Al S Al S Ag S Ag S Al S Al S Ag S Ag S Al S Al S Ni O Ni O Ni O Ni O Ni O Ni O Ni O Ni O Ni O Ni O Ni O Ni O Ni O Ni O Ni O Ni O Ni O Ni O Ni O Ni O Ni O Ni O Ni O Ni O Ni O Ni O Ni O Ni O Ni O Ni O Ni O Ni O Ni O Ni O Ni O Ni O", "substrate_atoms": 32, "positions_from_the_learned_potential_A": [[5.91, 1.15, 7.19], [2.0, 2.58, 6.72], [6.01, 3.89, 7.98], [4.16, 0.29, 8.52], [2.78, 2.11, 8.74], [4.01, 3.88, 9.46], [2.86, 5.72, 10.11], [1.43, 1.53, 10.5], [5.69, 3.45, 11.34], [7.39, 5.26, 11.97], [2.85, 1.2, 12.6], [4.28, 3.14, 13.44], [2.85, 4.83, 13.84], [1.18, 0.77, 14.47], [5.71, 2.58, 15.09], [7.13, 4.28, 15.49], [2.85, 0.34, 16.34], [4.53, 2.15, 16.96], [2.85, 3.97, 17.59], [1.43, 0.03, 18.43], [5.71, 1.72, 18.83], [6.88, 3.54, 19.46], [5.71, 5.35, 20.08], [4.24, 1.2, 20.5], [2.69, 3.08, 21.49], [4.52, 4.87, 21.91], [5.46, 0.57, 22.6], [6.9, 2.51, 23.54], [5.66, 4.38, 23.76], [3.96, 0.26, 24.67], [2.77, 2.13, 25.09], [3.92, 4.03, 25.08], [1.09, 0.52, 44.47], [5.37, 4.93, 44.48], [6.79, 3.46, 44.47], [5.37, 1.99, 44.48], [5.37, 4.93, 42.36], [6.79, 3.46, 42.34], [5.37, 1.99, 42.36], [1.09, 0.52, 42.34], [6.79, 3.46, 40.24], [5.37, 1.99, 40.22], [1.09, 0.52, 40.24], [5.37, 4.93, 40.22], [5.37, 1.99, 38.12], [1.09, 0.52, 38.12], [5.37, 4.93, 38.12], [6.8, 3.46, 38.12], [1.09, 0.52, 36.02], [5.37, 4.93, 36.02], [6.8, 3.46, 36.02], [5.37, 1.99, 36.02], [5.37, 4.92, 33.93], [6.8, 3.45, 33.93], [5.37, 1.98, 33.93], [1.09, 0.51, 33.93], [6.79, 3.45, 31.81], [5.37, 1.98, 31.83], [1.08, 0.51, 31.81], [5.37, 4.92, 31.81], [5.36, 1.97, 29.64], [1.1, 0.54, 29.69], [5.37, 4.93, 29.67], [6.81, 3.42, 29.68], [3.98, 0.45, 27.37], [5.39, 4.97, 27.65], [6.76, 3.48, 27.53], [5.36, 1.97, 27.58], [3.94, 0.52, 44.47], [2.51, 4.93, 44.48], [3.94, 3.46, 44.47], [2.51, 1.99, 44.48], [2.51, 4.93, 42.36], [3.94, 3.46, 42.34], [2.51, 1.99, 42.36], [3.94, 0.52, 42.34], [3.94, 3.46, 40.24], [2.51, 1.99, 40.22], [3.94, 0.52, 40.24], [2.51, 4.93, 40.22], [2.52, 1.99, 38.12], [3.94, 0.52, 38.12], [2.52, 4.93, 38.12], [3.94, 3.46, 38.12], [3.94, 0.52, 36.02], [2.52, 4.93, 36.02], [3.94, 3.46, 36.02], [2.52, 1.99, 36.02], [2.52, 4.92, 33.93], [3.94, 3.45, 33.93], [2.52, 1.98, 33.93], [3.94, 0.51, 33.93], [3.95, 3.46, 31.81], [2.51, 1.98, 31.85], [3.95, 0.51, 31.81], [2.51, 4.92, 31.81], [2.52, 1.98, 29.81], [3.92, 0.54, 29.71], [2.51, 4.93, 29.66], [3.92, 3.43, 29.68], [1.05, 0.47, 27.48], [2.5, 4.89, 27.65], [3.99, 3.52, 27.48], [2.43, 1.98, 26.9]], "relaxed_positions_A": [[5.91, 1.15, 7.19], [2.0, 2.58, 6.72], [6.01, 3.89, 7.98], [4.16, 0.29, 8.52], [2.78, 2.11, 8.74], [4.01, 3.88, 9.46], [2.86, 5.72, 10.11], [1.43, 1.53, 10.5], [5.69, 3.45, 11.34], [7.39, 5.26, 11.97], [2.85, 1.2, 12.6], [4.28, 3.14, 13.44], [2.85, 4.83, 13.84], [1.18, 0.77, 14.47], [5.71, 2.58, 15.09], [7.13, 4.28, 15.49], [2.85, 0.34, 16.34], [4.53, 2.15, 16.96], [2.85, 3.97, 17.59], [1.43, 0.03, 18.43], [5.71, 1.72, 18.83], [6.88, 3.54, 19.46], [5.71, 5.35, 20.08], [4.25, 1.19, 20.51], [2.71, 3.1, 21.51], [4.54, 4.88, 21.95], [5.46, 0.59, 22.68], [6.94, 2.53, 23.54], [5.66, 4.38, 23.85], [3.96, 0.24, 24.77], [2.76, 2.11, 25.16], [3.92, 4.02, 25.18], [1.08, 0.54, 44.36], [5.37, 4.95, 44.37], [6.79, 3.48, 44.36], [5.37, 2.01, 44.37], [5.36, 4.95, 42.25], [6.79, 3.48, 42.23], [5.36, 2.01, 42.25], [1.08, 0.54, 42.23], [6.79, 3.48, 40.13], [5.37, 2.01, 40.11], [1.09, 0.54, 40.13], [5.37, 4.95, 40.11], [5.37, 2.01, 38.01], [1.09, 0.54, 38.01], [5.37, 4.95, 38.01], [6.79, 3.48, 38.01], [1.09, 0.53, 35.91], [5.37, 4.94, 35.91], [6.79, 3.47, 35.91], [5.37, 2.0, 35.91], [5.37, 4.94, 33.82], [6.79, 3.47, 33.82], [5.37, 2.0, 33.82], [1.09, 0.53, 33.82], [6.79, 3.46, 31.73], [5.37, 1.99, 31.74], [1.08, 0.52, 31.73], [5.37, 4.93, 31.74], [5.36, 1.98, 29.6], [1.11, 0.55, 29.62], [5.37, 4.92, 29.65], [6.82, 3.42, 29.62], [3.97, 0.46, 27.37], [5.4, 4.95, 27.68], [6.77, 3.47, 27.55], [5.36, 1.97, 27.56], [3.94, 0.54, 44.36], [2.51, 4.95, 44.37], [3.94, 3.48, 44.36], [2.51, 2.01, 44.37], [2.51, 4.95, 42.25], [3.94, 3.48, 42.23], [2.51, 2.01, 42.25], [3.94, 0.54, 42.23], [3.94, 3.48, 40.13], [2.51, 2.01, 40.11], [3.94, 0.54, 40.13], [2.51, 4.95, 40.11], [2.51, 2.01, 38.01], [3.94, 0.54, 38.01], [2.51, 4.95, 38.01], [3.94, 3.48, 38.01], [3.94, 0.53, 35.91], [2.51, 4.94, 35.91], [3.94, 3.47, 35.91], [2.51, 2.0, 35.91], [2.51, 4.94, 33.82], [3.94, 3.47, 33.82], [2.51, 2.0, 33.82], [3.94, 0.53, 33.82], [3.94, 3.46, 31.73], [2.51, 1.99, 31.74], [3.94, 0.53, 31.73], [2.51, 4.93, 31.73], [2.52, 1.98, 29.68], [3.92, 0.54, 29.63], [2.51, 4.93, 29.65], [3.92, 3.43, 29.62], [1.06, 0.48, 27.53], [2.5, 4.91, 27.67], [3.99, 3.53, 27.45], [2.39, 1.97, 26.93]], "largest_force_eV_per_A": 0.069}, "run_times": ["structure search with the learned potential PET-MAD and D3 (104 atoms): 194 s on 16 vCPUs (AMD EPYC).", "r²SCAN+rVV10 potentials and edges of a bulk crystal in our DFT code, 2 runs (4 to 8 atoms): 5 to 7 s each on 16 vCPUs (AMD EPYC).", "HSE06 band edges of a bulk crystal in our DFT code, 2 runs (4 to 8 atoms): 9 s each on 16 vCPUs (AMD EPYC).", "r²SCAN+rVV10 relaxation of a slab in our DFT code, 5 runs (32 to 104 atoms): 30 to 1,847 s each on 16 vCPUs (AMD EPYC, Intel Xeon).", "r²SCAN+rVV10 single point of a slab in our DFT code, 5 runs (32 to 104 atoms): 34 to 325 s each on 16 vCPUs (AMD EPYC, Intel Xeon)."]}